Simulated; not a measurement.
{"formula": "Ti2NbP", "space_group": "Cmcm", "property": "orbital make-up of the electronic states", "method": {"name": "r²SCAN, with Löwdin's projections of the states", "program": "our DFT code", "known_error": "In our tests on 61 crystals, our DFT code and VASP agreed within 0.05 eV on a centre and 1 point on a share nine times in ten, but another choice of orbitals often changes a share by 10 to 60% of itself, and typically moves a centre by 0.1 eV, or by 0.3 for an early metal's d and 0.7 for a metal's p."}, "notes": ["Our DFT code projects the states on free atoms' orbitals, made orthogonal by Löwdin's method, and our own script averages over energy, so counts and shares are approximate.", "A shell's centre is the mean energy of the middle 80% of its filled states, over all its element's atoms, and its marks are the means around their 10% and 90% points. Its count includes its share of the bonds, so a formally empty shell has one too.", "Energies are from the Fermi level, and states are counted down to −17 eV. A shell may have gaps between its marks, so its centre is a mean and needn't be a level. Weight in a distant band can pull a mark far out, and the centre too.", "Densities of states are of both spins, and are converged to about 5%, except beside narrow peaks and in dips. Those at the Fermi level are averaged over about 0.1 eV, so beside a steep edge they take in its tail.", "The rest of the states lies in shells that aren't named, such as most elements' outer s, or in no orbital, as between the atoms. Most metals' empty p shells aren't projected on, so their neighbours' counts and shares take in part of that weight."], "structure": {"cell": {"a": 3.434, "b": 9.461, "c": 7.663}, "sites": [["Ti", "8f", 0, 0.1396, 0.0468], ["Nb", "4c", 0, 0.4471, 0.25], ["P", "4c", 0, 0.7352, 0.25]], "relaxed_in": "r²SCAN", "starting_structure": "a guess, made by putting other elements into another crystal's structure, and relaxing or resizing it with learned potentials"}, "values": {"filled_shells": {"Ti 3d": {"electrons_per_atom": 3.0, "centre_eV": -1.75, "lower_mark_eV": -5.0, "upper_mark_eV": -0.4}, "Nb 4d": {"electrons_per_atom": 4.4, "centre_eV": -2.05, "lower_mark_eV": -5.2, "upper_mark_eV": -0.7}, "P 3p": {"electrons_per_atom": 3.8, "centre_eV": -4.65, "lower_mark_eV": -5.9, "upper_mark_eV": -2.5}}, "states_at_the_fermi_level_per_eV_per_atom": 0.62, "mean_states_per_eV_per_atom_in_ranges_from_the_fermi_level": {"−1.5 to 0 eV": 0.89, "−0.3 to 0 eV": 0.45, "0 to 0.3 eV": 0.85, "0 to 1.5 eV": 0.81}, "shares_at_the_fermi_level_percent": {"Ti 3d": 69, "Nb 4d": 21, "P 3p": 2, "the rest": 8}, "states_at_the_fermi_level_per_eV_per_atom_of_its_element": {"Ti 3d": 0.85, "Nb 4d": 0.53, "P 3p": 0.039}}, "ground_state": {"method": "r²SCAN", "program": "our DFT code", "energy_above_hull_meV_per_atom": 0, "magnetic_order": "none"}, "notes_on_the_results": {"notes": ["Within 1.5 eV of the Fermi level the density of states, per eV and atom and averaged over about 0.1 eV, is highest (1.47) at the lower end of that range. Within 1.5 eV of the Fermi level it is lowest (0.43) at −0.20 eV."]}, "run_times": {"this_property": ["Our DFT code, r²SCAN single point with density of states (8 atoms, 605 k-points, 3,600-point k-mesh for the density of states): 20 s on 16 vCPUs (AMD EPYC)."]}}